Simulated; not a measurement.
{"property": "nucleation of a metal on a surface: a small cluster, flat against heaped", "metal": "Ru", "atoms": 4, "substrate": "bare RuAl(110)", "series": ["Ru clusters on bare RuAl(110), by the number of atoms", "Clusters of 4 atoms on bare RuAl(110), by the metal", "Clusters of 4 Ru atoms, by the substrate"], "slab": "The slab was cut from the bulk crystal, with 4 atomic layers. The lowest 2 are held at the bulk's places. Its cell has 64 atoms. In r²SCAN+rVV10 this slab is slightly lower with weak magnetic moments, which may be an artefact of the functional.", "method": "Plane-wave PAW DFT, with a dipole correction, a 3×3 k-mesh and 0.15 eV of Gaussian smearing, from which the energies are extrapolated to none. PBEsol (cutoff 420 eV) chose the structures. r²SCAN+rVV10 (450 eV) and RPBE (420 eV) relaxed those again wherever they give a value, with no wider search. All are on r²SCAN+rVV10's lattice. In the DFT code each final energy had a search for lower electronic states with collinear spins, which doesn't try every magnetic order. There is no spin–orbit, zero-point or thermal term, and no vibrations were calculated. The free atom is in each method's lowest state, which needn't be the real atom's.", "search": "The learned potentials PET-MAD-S v1.6.0 and PET-OMat-S v1.0.0 (with D3) and a third one relaxed 470 random, grown and altered starts, and any that split or came within 4.3 Å of its periodic image was dropped. PBEsol at 420 eV on a 2×2 k-mesh shifted off Γ began to relax 20 of their low structures, and went on with 4, of which 3 had the full settings. A potential also chose some of the relaxations' steps, but every structure here ends on DFT's own forces (at most 0.06 eV/Å, or 0.08 in the other relaxed methods).", "definitions": "A cluster is heaped if an atom sits on top of others, or stands over 1.2 Å above one and clearly further from the slab, so an upright one counts. Any other is called flat, and can be tilted, puckered or even three-dimensional. Either may be a saddle. One under which a bond of the slab has parted counts apart, as reacted. Reactions, alloying and defects weren't searched for. But for their difference, the energies are of the lower of flat and heaped, and a positive binding is a gain.", "known_errors": "This method missed our own marks against measurements. In r²SCAN+rVV10, dimers' binding on metals had a median error of 47% (0.09 eV; always guessing the measured median gives 34%), too strong in 6 of 14, with the right sign in 10 of 11 changes over 0.1 eV. Lone atoms' binding, nearly all on metals, had a median error of 26% (0.53 eV; always guessing the measured median gives 15%), too strong in 21 of 26, with the right sign in 48 of 62 changes over 0.1 eV. Whether the flat cluster of six is the lower gave the observed wetting in 50 of 59 pairs, and wrongly said 'wets' in 9 and 'does not wet' in 0, while guessing that metals alone are wetted gets 50. No nitride, silica or passivated face was among these. A search of twice the effort from another seed, on 25 random pairs of this sort, ended over 0.1 eV lower for 8 of 129 structures and as much higher for 1 (by at most 1.2 eV, or 11% of that one's binding against free atoms). It found 6 forms that the first hadn't, and missed 3. With a denser mesh (and a metal one layer thicker) or a wider sheet, the binding per atom of 12 clusters of four against free atoms moved by at most 0.09 eV (2%). Heaped less flat moved by at most 0.11 eV (10% of its mean size), but for one case whose new search missed the lowest heap, by 2.0 eV.", "doubts": ["Some of these results are doubtful; see the notes after them."], "energies_eV": {"heaped less flat, for the whole cluster (positive if flat is lower)": {"PBEsol": 1.64, "r²SCAN+rVV10": 1.89, "RPBE": 1.58}, "binding per atom, against lone adatoms": {"PBEsol": 0.44, "r²SCAN+rVV10": 0.47, "RPBE": 0.47}, "binding of the last atom, against a lone adatom": {"PBEsol": 1.01, "r²SCAN+rVV10": 1.22, "RPBE": 1.03}, "energy per atom over the bulk metal": {"PBEsol": 1.2, "r²SCAN+rVV10": 1.11, "RPBE": 0.95}, "binding per atom, against free atoms": {"PBEsol": 6.57, "r²SCAN+rVV10": 5.56, "RPBE": 5.02}, "binding against two clusters, of 2 and 2 atoms": {"PBEsol": 1.15, "r²SCAN+rVV10": 1.18, "RPBE": 0.99}}, "agreement_on_the_sign": {"heaped less flat, for the whole cluster (positive if flat is lower)": "all 3 methods agree", "binding per atom, against lone adatoms": "all 3 methods agree"}, "structures_in_PBEsol": {"surface_cell_ang": [[11.91, 0.0], [-5.95, 8.42]], "flat": {"shape": "planar", "raised_atoms": 0, "distances_between_neighbours_ang": [2.34, 2.34, 2.47, 2.47], "each_atom's_nearest_in_the_slab_ang": ["Al 2.45, Ru 2.48, Ru 2.65", "Al 2.45, Ru 2.48, Ru 2.65", "Al 2.45, Ru 2.48, Ru 2.65", "Al 2.45, Ru 2.48, Ru 2.65"], "heights_over_the_clean_slab's_highest_atom_but_H_ang": [1.9, 1.9, 1.9, 1.9], "largest_move_of_a_slab_atom_but_H_ang": 0.24, "bader_charge_e": -1.15, "atoms'_Hirshfeld_moments_muB": [0.5, 0.5, 0.5, 0.5], "moment_of_the_cell_muB": 2.4, "work_function_eV": 4.6, "binding_within_the_cluster_lifted_off_and_frozen_eV": 13.29, "binding_of_that_frozen_cluster_to_the_slab_eV": 12.98, "distance_to_its_periodic_image_ang": 7.0, "atoms_from_its_middle_ang": ["Ru -1.24 1.17 0.00", "Ru 1.24 -1.17 0.00", "Ru 1.24 1.17 0.00", "Ru -1.24 -1.17 0.00"], "nearest_slab_atoms_ang": ["Al 1.52 0.00 -2.14", "Al -1.52 0.00 -2.14", "Ru 0.00 -2.15 -1.91", "Ru 0.00 2.15 -1.91", "Ru 2.92 2.12 -1.81", "Ru -2.92 -2.12 -1.81", "Ru 2.92 -2.12 -1.81", "Ru -2.92 2.12 -1.81"]}, "heaped": {"shape": "three-dimensional", "raised_atoms": 1, "distances_between_neighbours_ang": [2.27, 2.27, 2.53, 2.53, 2.64, 3.28], "each_atom's_nearest_in_the_slab_ang": ["Ru 2.38, Ru 2.46", "Ru 3.39", "Ru 2.38, Ru 2.46", "Al 2.43, Al 2.43, Ru 2.62, Ru 2.64"], "heights_over_the_clean_slab's_highest_atom_but_H_ang": [1.81, 3.36, 1.81, 1.75], "largest_move_of_a_slab_atom_but_H_ang": 0.2, "bader_charge_e": -1.27, "atoms'_Hirshfeld_moments_muB": [0.0, 0.0, 0.0, 0.0], "moment_of_the_cell_muB": 0.0, "work_function_eV": 4.36, "binding_within_the_cluster_lifted_off_and_frozen_eV": 13.01, "binding_of_that_frozen_cluster_to_the_slab_eV": 11.62, "distance_to_its_periodic_image_ang": 7.8, "atoms_from_its_middle_ang": ["Ru 1.64 0.44 -0.38", "Ru 0.00 0.60 1.18", "Ru -1.64 0.44 -0.37", "Ru 0.00 -1.49 -0.43"], "nearest_slab_atoms_ang": ["Ru -3.16 0.55 -2.20", "Ru 3.16 0.55 -2.20", "Al 1.68 -1.64 -2.19", "Al -1.68 -1.64 -2.19", "Ru 0.00 0.44 -2.20", "Ru 0.00 -3.57 -2.06", "Al 1.46 2.58 -2.09", "Al -1.46 2.58 -2.09"]}}, "lone_adatom": {"binding_against_the_free_atom_eV": {"PBEsol": 6.12, "r²SCAN+rVV10": 5.09, "RPBE": 4.56}, "in_PBEsol": {"each_atom's_nearest_in_the_slab_ang": ["Ru 2.31, Ru 2.31, Al 2.59, Al 2.59"], "heights_over_the_clean_slab's_highest_atom_but_H_ang": [1.57], "largest_move_of_a_slab_atom_but_H_ang": 0.15, "bader_charge_e": -0.72, "atoms'_Hirshfeld_moments_muB": [0.0], "moment_of_the_cell_muB": 0.0, "work_function_eV": 4.51}}, "free_atom's_unpaired_electrons": {"PBEsol": 4.0, "r²SCAN+rVV10": 4.0, "RPBE": 4.0}, "bulk_metal_cohesive_energy_eV": {"PBEsol": 7.77, "r²SCAN+rVV10": 6.67, "RPBE": 5.98}, "clean_slab_in_PBEsol": {"work_function_eV": 4.78}, "other_runs": "Those of the lone adatom, the clean slab and the other references are in this pair's record of two atoms, and each smaller cluster's in its own.", "notes_on_the_results": {"doubts": ["The program questioned the state or energy of the lone adatom in r²SCAN+rVV10 (unconfirmed_state) and the clean slab in r²SCAN+rVV10 (lower_energy_magnetic_state).", "The clean slab is magnetic in r²SCAN+rVV10, which may be an artefact, and the energies there include whatever of that magnetism the metal quenches."]}, "run_times": ["relaxations with a learned potential, and not DFT, 5 runs (68 atoms): 1 to 13 s each on one shared H100.", "search for a cluster's structures on the learned potential PET-MAD-S v1.6.0 (68 atoms): 252 s on 8 vCPUs (Intel Xeon).", "search for a cluster's structures on the learned potential PET-OMat-S v1.0.0 (68 atoms): 209 s on 8 vCPUs (Intel Xeon).", "PBEsol points of a first look at a cluster, in the DFT code, 11 runs (68 atoms): 81 to 271 s each on 8 vCPUs (AMD EPYC, Intel Xeon).", "PBEsol points of a first look at a cluster (first steps chosen on PET-MAD-S v1.6.0, corrected to them), in the DFT code, 7 runs (68 atoms): 76 to 240 s each on 8 vCPUs (AMD EPYC, Intel Xeon).", "PBEsol points of a first look at a cluster (first steps chosen on PET-OMat-S v1.0.0, corrected to them), in the DFT code, 2 runs (68 atoms): 93 to 112 s each on 8 vCPUs (AMD EPYC, Intel Xeon).", "PBEsol points that relax a cluster (first steps chosen on PET-MAD-S v1.6.0, corrected to them), in the DFT code (68 atoms): 61 s on 8 vCPUs (AMD EPYC).", "PBEsol points that relax a cluster, with the search for lower states (first steps chosen on PET-MAD-S v1.6.0, corrected to them), in the DFT code, 2 runs (68 atoms): 189 to 217 s each on 16 vCPUs (AMD EPYC).", "PBEsol points that relax a cluster, with the search for lower states, in the DFT code (68 atoms): 151 s on 16 vCPUs (AMD EPYC).", "r²SCAN+rVV10 points that relax a cluster, with the search for lower states (first steps chosen on PET-MAD-S v1.6.0, corrected to them), in the DFT code, 2 runs (68 atoms): 698 to 896 s each on 16 vCPUs (AMD EPYC, Intel Xeon).", "RPBE points that relax a cluster, with the search for lower states (first steps chosen on PET-MAD-S v1.6.0, corrected to them), in the DFT code, 2 runs (68 atoms): 332 to 564 s each on 16 vCPUs (AMD EPYC, Intel Xeon).", "PBEsol single points of a cluster lifted off its slab, with the search for lower states, in the DFT code, 2 runs (4 atoms): 32 to 41 s each on 8 vCPUs (AMD EPYC)."]}